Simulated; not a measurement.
{"formula": "Nb3CoAl2C", "space_group": "Fd-3m", "property": "a calculation that gave no result", "of": {"calculation": "the spins' linear response", "settings": {"transition": "Curie", "functional": "r2SCAN"}}, "method": {"name": "the spins' linear response, for the crystal as relaxed in r²SCAN", "program": "dft"}, "caution": "The crystal's structure or ground state is in some doubt; see the notes after the results.", "structure": {"origin_choice": 2, "cell": {"a": 11.595}, "sites": [["Nb", "48f", 0.4354, 0.125, 0.125], ["Co", "16c", 0, 0, 0], ["Al", "32e", 0.2065, 0.2065, 0.2065], ["C", "16d", 0.5, 0.5, 0.5]], "relaxed_in": "r²SCAN", "starting_structure": "a guess, made by putting other elements into another crystal's structure, and relaxing or resizing it with learned potentials"}, "ground_state": {"method": "r²SCAN", "program": "dft", "energy_above_hull_meV_per_atom": 0, "magnetic_order": "ferromagnetic", "kind_of_order_is_decided_in_this_method": false}, "notes_on_the_results": {"notes": ["The calculation in r²SCAN gave no ordering temperature. In this calculation the moments die, so there is nothing to couple.", "The remaining notes are on the crystal's structure and ground state.", "The magnetic order is undecided, since the lowest states are too close to rank with confidence. DFT often gives a metal weak moments that the real one lacks, so this one's may not be real."]}, "run_times": {"this_calculation": ["r²SCAN single point (28 atoms, 4×4×4 k-mesh, spin-polarised, light settings): 22 s on 4 vCPUs (Intel Xeon)."]}}